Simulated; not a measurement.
{"property": "segregation of a dopant, solute or vacancy to a planar fault", "host": "Rh", "host_structure": "fcc", "fault": "top of the slip by 1/6[1 1 -2] on (1 1 1)", "guest": "Zn on a site of Rh", "series": ["Guests on sites of Rh at the top of the slip by 1/6[1 1 -2] on (1 1 1) in fcc Rh"], "definition": "A segregation energy is that of the cell with the guest at a site, less that with it at the reference, 9.9 Å from the fault's middle. A negative one means that the fault binds the guest. The crystal has slipped by 0.56 of the vector, where its energy is highest, so a negative one lowers the barrier to slip.", "method": "r²SCAN, with plane waves and PAW, in a fixed periodic cell of 120 sites, in which the faults lie 22 Å apart and the guest 9.3 Å from its images. The learned potential PET-MAD, which knows no charge, relaxed 15 starts, with the guest or its neighbours pushed off each site. r²SCAN relaxed every atom, from each ideal site, keeping each start's symmetry, with each atomic plane's centre held sideways. The plane waves faded out smoothly about a cutoff of 450 eV, with Gaussian smearing of 0.2 eV, and energies are taken to zero width. It was relaxed on 4×4×1 k-points, and its energy is on 7×7×2. The DFT code's search for lower electronic states ran on each final structure, on the coarser mesh, and included magnetic ones. PBEsol and RPBE repeated the main sites as single points on r²SCAN's structures, at 360 and 360 eV. The structures were scaled by 0.995 for PBEsol and 1.014 for RPBE, which brings the pure host to that functional's own volume. There is no spin–orbit coupling, and no vibration or temperature. Neighbours are listed out to 3.28 Å, or to 1.22 times the nearest one's distance if that is more.", "known_errors": "These segregation energies haven't been checked against measurements. Wider or longer cells, or denser k-meshes, moved the energies of ten substitutional solutes in nonmagnetic elemental metals by 0.005 eV (5%) on average, and at most by 0.02. Larger cells weren't tried in compounds. A search with three times the starts and no symmetry changed one of 13 cases drawn at random, none of them an interstitial, by over 0.01 eV. That was Ni in TiN, by 0.06, which can leave its site in several directions. A metal's expansion is an estimate, corrected by the finer mesh's stress and a guessed stiffness, and can differ by 0.05 Å from its relaxed structure's.", "segregation_energy_on_the_site_nearest_the_fault's_middle_eV": {"r2SCAN": -0.104, "PBEsol": -0.127, "RPBE": -0.107}, "agreement": "The methods agree on the sign. They span 0.023, or 20% of their mean size.", "sites": [{"height_ang": -1.14, "segregation_energy_eV": {"r2SCAN": -0.104, "PBEsol": -0.127, "RPBE": -0.107}, "r2SCAN": {"without_the_guest": {"neighbours_ang": "2 Rh at 2.649, 3 Rh at 2.680, 6 Rh at 2.688, 1 Rh at 3.193", "bader_charge_e": -0.01}, "neighbours_ang": "2 Rh at 2.634, 2 Rh at 2.672, 3 Rh at 2.684, 1 Rh at 2.687, 2 Rh at 2.700, 1 Rh at 2.715, 1 Rh at 3.171", "move_off_the_site_ang": 0.02, "bader_charge_e": 0.5, "segregation_on_the_coarser_mesh_eV": -0.105}}, {"height_ang": -3.32, "segregation_energy_eV": {"r2SCAN": -0.039, "PBEsol": -0.023, "RPBE": -0.026}, "r2SCAN": {"without_the_guest": {"neighbours_ang": "3 Rh at 2.680, 9 Rh at 2.687", "bader_charge_e": 0.01}, "neighbours_ang": "4 Rh at 2.678, 3 Rh at 2.683, 5 Rh at 2.687", "move_off_the_site_ang": 0.0, "bader_charge_e": 0.53, "segregation_on_the_coarser_mesh_eV": -0.052}}, {"height_ang": -5.52, "segregation_energy_eV": {"r2SCAN": 0.033}, "r2SCAN": {"without_the_guest": {"neighbours_ang": "12 Rh at 2.687", "bader_charge_e": 0.0}, "neighbours_ang": "4 Rh at 2.682, 4 Rh at 2.687, 4 Rh at 2.692", "move_off_the_site_ang": 0.0, "bader_charge_e": 0.52, "segregation_on_the_coarser_mesh_eV": 0.029}}, {"height_ang": -7.71, "segregation_energy_eV": {"r2SCAN": 0.014}, "r2SCAN": {"without_the_guest": {"neighbours_ang": "12 Rh at 2.688", "bader_charge_e": 0.0}, "neighbours_ang": "6 Rh at 2.684, 6 Rh at 2.692", "move_off_the_site_ang": 0.0, "bader_charge_e": 0.51, "segregation_on_the_coarser_mesh_eV": 0.013}}, {"height_ang": -9.91, "role": "the reference", "stands_at_eV": 0.0, "r2SCAN": {"without_the_guest": {"neighbours_ang": "12 Rh at 2.688", "bader_charge_e": 0.0}, "neighbours_ang": "6 Rh at 2.684, 6 Rh at 2.692", "move_off_the_site_ang": 0.0, "bader_charge_e": 0.52}}], "change_in_the_fault's_energy_for_each_percent_of_those_sites_mJ_per_m2": {"about": "It's an estimate for dilute guests spread at random, with no segregation. One part sums the energies on the 6 atomic planes of Rh nearest the fault, and is uncertain by about 2.2, from the reference alone. The other is from the fault's own stress, as each per cent changes the lattice by −0.007%, taken as alike along all axes.", "r2SCAN": -5.6, "its_parts": {"from_the_sites": -5.6, "from_the_lattice": 0.0}}, "relaxation_volume_at_the_reference_from_the_cell's_pressure_r2SCAN_ang3": -0.3, "clean_fault_r2SCAN": {"energy_mJ_per_m2": 496, "expansion_along_the_normal_ang": 0.06, "volume_for_each_site_ang3": 13.77}, "perfect_crystal_r2SCAN": {"space_group": "Fm-3m (225)", "unstrained_cell_to_which_the_indices_refer": {"a_ang": 3.801, "b_ang": 3.801, "c_ang": 3.801, "alpha": 90.0, "beta": 90.0, "gamma": 90.0}, "bulk_modulus_at_fixed_shape_and_sites_GPa": 281}, "structures_r2SCAN": {"about": "The atoms are those nearest the guest, in Å from it, with z along the fault's normal.", "cell_ang": [[8.063, -4.655, 0.0], [0.0, 9.311, 0.0], [-0.591, 1.21, 22.007]], "at_a_height_of_-1.14_ang": ["Zn 0.000 0.000 0.000", "Rh -0.599 1.214 2.258", "Rh 0.751 -1.127 2.260", "Rh 1.331 2.317 -0.010", "Rh 2.672 -0.006 -0.009", "Rh -2.682 0.001 -0.023", "Rh -1.340 -2.324 -0.021", "Rh 1.331 -0.781 -2.198", "Rh -0.011 1.544 -2.199", "Rh -1.369 2.327 -0.027", "Rh 1.331 -2.350 -0.025", "Rh -1.353 -0.781 -2.220", "Rh -1.937 -1.118 2.247", "Rh 2.082 1.202 2.263", "Rh 2.672 1.543 -2.193", "Rh -0.007 -3.103 -2.197", "Rh -2.692 1.546 -2.197", "Rh -0.600 -3.453 2.259", "Rh -3.291 1.208 2.258", "Rh 0.743 3.533 2.260", "Rh 3.431 -1.122 2.261", "Rh -0.600 -0.346 4.431", "Rh -1.944 3.529 2.260", "Rh 2.085 -3.449 2.260", "Rh -0.013 4.646 -0.020", "Rh 4.017 -2.334 -0.018", "Rh 4.026 2.324 -0.013", "Rh 4.021 -0.782 -2.197", "Rh 1.336 0.770 -4.392", "Rh -1.349 3.876 -2.202"], "at_the_reference": ["Zn 0.000 0.000 0.000", "Rh -1.342 -2.322 0.000", "Rh 1.342 -2.323 0.001", "Rh 1.342 2.324 0.000", "Rh 2.684 0.001 0.000", "Rh -2.684 0.001 -0.001", "Rh -1.342 2.325 -0.001", "Rh 1.344 -0.773 -2.199", "Rh 0.000 -1.551 2.200", "Rh -1.343 0.777 2.199", "Rh -1.344 -0.775 -2.200", "Rh 1.345 0.778 2.200", "Rh 0.001 1.553 -2.199", "Rh -2.682 -1.547 2.190", "Rh 0.000 -3.096 -2.189", "Rh 2.681 -1.548 2.190", "Rh -2.681 1.549 -2.189", "Rh 2.682 1.549 -2.189", "Rh 0.000 3.098 2.189", "Rh -4.031 -2.326 0.000", "Rh -2.691 -3.100 -2.193", "Rh 0.001 -4.654 -0.001", "Rh 4.032 -0.779 -2.192", "Rh 1.341 -3.881 2.193", "Rh 2.691 -3.101 -2.193", "Rh -4.032 0.781 2.192", "Rh 2.691 3.103 2.193", "Rh 0.000 -1.549 -4.391", "Rh -4.031 2.329 0.000", "Rh -2.692 3.103 2.193"]}, "run_times": ["r²SCAN relaxation of the perfect crystal, in the DFT code (1 atoms): 13 s on 8 vCPUs (AMD EPYC).", "r²SCAN single points of the perfect crystal, in the DFT code (10 atoms): 175 s on 8 vCPUs (AMD EPYC).", "r²SCAN relaxations and single points along a slip, in the DFT code, 2 runs (10 atoms): 179 to 1,861 s each on 16 vCPUs (AMD EPYC).", "a search of a guest's sites and forms on the learned potential PET-MAD (120 atoms): 52 s on 16 vCPUs (AMD EPYC).", "r²SCAN runs of the wide cell without a guest, in the DFT code, 2 runs (120 atoms): 176 to 1,125 s each on 16 vCPUs (AMD EPYC).", "r²SCAN relaxation and single point of a guest at one site, in the DFT code, 5 runs (120 atoms): 1,375 to 7,287 s each on 16 vCPUs (AMD EPYC, Intel Xeon).", "PBEsol search for the perfect crystal's volume, in the DFT code (1 atoms): 7 s on 8 vCPUs (AMD EPYC).", "PBEsol single points on r²SCAN's structures, in the DFT code, 3 runs (120 atoms): 1,566 to 2,024 s each on 16 vCPUs (Intel Xeon).", "RPBE search for the perfect crystal's volume, in the DFT code (1 atoms): 8 s on 8 vCPUs (AMD EPYC).", "RPBE single points on r²SCAN's structures, in the DFT code, 3 runs (120 atoms): 1,568 to 1,991 s each on 16 vCPUs (Intel Xeon)."]}